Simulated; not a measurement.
{"property": "segregation of a dopant, solute or vacancy to a planar fault", "host": "Mo", "host_structure": "bcc", "fault": "top of the slip by 1/2[1 1 -1] on (1 1 2)", "guest": "Mg on a site of Mo", "series": ["Guests on sites of Mo at the top of the slip by 1/2[1 1 -1] on (1 1 2) in bcc Mo"], "definition": "A segregation energy is that of the cell with the guest at a site, less that with it at the reference, 11.0 Å from the fault's middle. A negative one means that the fault binds the guest. The crystal has slipped by 0.43 of the vector, where its energy is highest, so a negative one lowers the barrier to slip.", "method": "r²SCAN, with plane waves and PAW, in a fixed periodic cell of 102 sites, in which the faults lie 22 Å apart and the guest 8.9 Å from its images. The learned potential PET-MAD, which knows no charge, relaxed 15 starts, with the guest or its neighbours pushed off each site. r²SCAN relaxed every atom, from each ideal site, keeping each start's symmetry, with each atomic plane's centre held sideways. The plane waves faded out smoothly about a cutoff of 450 eV, with Gaussian smearing of 0.2 eV, and energies are taken to zero width. It was relaxed on 4×4×1 k-points, and its energy is on 7×7×2. The DFT code's search for lower electronic states ran on each final structure, on the coarser mesh, and included magnetic ones. PBEsol and RPBE repeated the main sites as single points on r²SCAN's structures, at 300 and 300 eV. The structures were scaled by 0.993 for PBEsol and 1.008 for RPBE, which brings the pure host to that functional's own volume. There is no spin–orbit coupling, and no vibration or temperature. Neighbours are listed out to 3.33 Å, or to 1.22 times the nearest one's distance if that is more.", "known_errors": "These segregation energies haven't been checked against measurements. Wider or longer cells, or denser k-meshes, moved the energies of ten substitutional solutes in nonmagnetic elemental metals by 0.005 eV (5%) on average, and at most by 0.02. Larger cells weren't tried in compounds. A search with three times the starts and no symmetry changed one of 13 cases drawn at random, none of them an interstitial, by over 0.01 eV. That was Ni in TiN, by 0.06, which can leave its site in several directions. A metal's expansion is an estimate, corrected by the finer mesh's stress and a guessed stiffness, and can differ by 0.05 Å from its relaxed structure's.", "segregation_energy_on_the_site_nearest_the_fault's_middle_eV": {"r2SCAN": -0.432, "PBEsol": -0.371, "RPBE": -0.377}, "agreement": "The methods agree on the sign. They span 0.061, or 16% of their mean size.", "sites": [{"height_ang": -0.75, "segregation_energy_eV": {"r2SCAN": -0.432, "PBEsol": -0.371, "RPBE": -0.377}, "r2SCAN": {"without_the_guest": {"neighbours_ang": "2 Mo at 2.701, 3 Mo at 2.724, 2 Mo at 2.729, 1 Mo at 2.857, 3 Mo at 3.147", "bader_charge_e": -0.03}, "neighbours_ang": "2 Mo at 2.737, 1 Mo at 2.753, 2 Mo at 2.771, 1 Mo at 2.849, 1 Mo at 2.875, 1 Mo at 2.883, 2 Mo at 3.116, 1 Mo at 3.140", "move_off_the_site_ang": 0.02, "bader_charge_e": 1.54, "segregation_on_the_coarser_mesh_eV": -0.417}}, {"height_ang": -2.03, "segregation_energy_eV": {"r2SCAN": -0.207, "PBEsol": -0.151, "RPBE": -0.163}, "r2SCAN": {"without_the_guest": {"neighbours_ang": "1 Mo at 2.715, 4 Mo at 2.727, 2 Mo at 2.730, 1 Mo at 2.857, 1 Mo at 3.139, 4 Mo at 3.150", "bader_charge_e": 0.02}, "neighbours_ang": "2 Mo at 2.784, 2 Mo at 2.794, 2 Mo at 2.801, 2 Mo at 2.807, 2 Mo at 3.106, 1 Mo at 3.138, 2 Mo at 3.152", "move_off_the_site_ang": 0.04, "bader_charge_e": 1.56, "segregation_on_the_coarser_mesh_eV": -0.211}}, {"height_ang": -3.32, "segregation_energy_eV": {"r2SCAN": 0.089}, "r2SCAN": {"without_the_guest": {"neighbours_ang": "1 Mo at 2.715, 3 Mo at 2.722, 4 Mo at 2.730, 1 Mo at 3.139, 3 Mo at 3.145, 2 Mo at 3.152", "bader_charge_e": 0.01}, "neighbours_ang": "1 Mo at 2.766, 3 Mo at 2.774, 3 Mo at 2.780, 1 Mo at 2.783, 1 Mo at 3.096, 1 Mo at 3.111, 2 Mo at 3.120, 2 Mo at 3.127", "move_off_the_site_ang": 0.01, "bader_charge_e": 1.56, "segregation_on_the_coarser_mesh_eV": 0.084}}, {"height_ang": -9.74, "segregation_energy_eV": {"r2SCAN": -0.025}, "r2SCAN": {"without_the_guest": {"neighbours_ang": "7 Mo at 2.728, 1 Mo at 2.732, 5 Mo at 3.150, 1 Mo at 3.154", "bader_charge_e": 0.0}, "neighbours_ang": "6 Mo at 2.777, 2 Mo at 2.780, 5 Mo at 3.125, 1 Mo at 3.128", "move_off_the_site_ang": 0.0, "bader_charge_e": 1.56, "segregation_on_the_coarser_mesh_eV": -0.057}}, {"height_ang": -11.03, "role": "the reference", "stands_at_eV": 0.0, "r2SCAN": {"without_the_guest": {"neighbours_ang": "8 Mo at 2.729, 6 Mo at 3.150", "bader_charge_e": 0.0}, "neighbours_ang": "4 Mo at 2.776, 4 Mo at 2.779, 6 Mo at 3.125", "move_off_the_site_ang": 0.0, "bader_charge_e": 1.56}}], "relaxation_volume_at_the_reference_from_the_cell's_pressure_r2SCAN_ang3": 0.8, "clean_fault_r2SCAN": {"energy_mJ_per_m2": 1591, "expansion_along_the_normal_ang": 0.18, "volume_for_each_site_ang3": 15.77}, "perfect_crystal_r2SCAN": {"space_group": "Im-3m (229)", "unstrained_cell_to_which_the_indices_refer": {"a_ang": 3.151, "b_ang": 3.151, "c_ang": 3.151, "alpha": 90.0, "beta": 90.0, "gamma": 90.0}, "bulk_modulus_at_fixed_shape_and_sites_GPa": 272}, "structures_r2SCAN": {"about": "The atoms are those nearest the guest, in Å from it, with z along the fault's normal.", "cell_ang": [[0.0, -8.912, 0.0], [8.186, 4.456, 0.0], [0.646, -2.228, 22.051]], "at_a_height_of_-0.75_ang": ["Mg 0.000 0.000 0.000", "Mo -0.287 2.280 1.487", "Mo -0.298 -2.280 1.487", "Mo 0.909 0.000 -2.599", "Mo -0.924 -2.266 -1.298", "Mo -0.926 2.267 -1.298", "Mo 0.629 0.002 2.778", "Mo 2.875 0.005 -0.037", "Mo -2.882 -0.005 -0.030", "Mo 1.801 2.199 -1.277", "Mo 1.800 -2.198 -1.280", "Mo -1.819 0.001 -2.559", "Mo -2.089 0.001 2.770", "Mo 2.449 -2.250 1.500", "Mo 2.454 2.253 1.501", "Mo -2.987 2.230 1.486", "Mo -2.989 -2.230 1.490", "Mo 3.345 0.000 2.745", "Mo -0.013 -4.453 -0.051", "Mo -3.641 2.213 -1.305", "Mo -3.642 -2.212 -1.308", "Mo -0.015 -2.231 -3.860", "Mo -0.014 2.233 -3.860", "Mo 3.642 0.001 -2.588", "Mo -1.187 2.234 4.058", "Mo -1.188 -2.233 4.060", "Mo 1.545 -2.229 4.061", "Mo 1.547 2.230 4.063"], "at_the_reference": ["Mg 0.000 0.000 0.000", "Mo 0.915 0.001 -2.619", "Mo -0.915 -0.001 2.619", "Mo 0.917 2.274 1.306", "Mo -0.917 -2.274 -1.306", "Mo 2.779 0.000 0.003", "Mo -2.779 0.000 -0.003", "Mo 0.917 -2.275 1.307", "Mo -0.917 2.275 -1.307", "Mo 1.806 0.000 2.550", "Mo -1.806 0.000 -2.550", "Mo 1.816 -2.203 -1.273", "Mo -1.816 2.203 1.273", "Mo 1.817 2.202 -1.272", "Mo -1.817 -2.202 1.272", "Mo 3.628 -2.228 1.293", "Mo -3.628 2.228 -1.293", "Mo 3.628 2.228 1.294", "Mo -3.628 -2.228 -1.294", "Mo 0.000 -4.456 0.000", "Mo -3.643 0.000 2.575", "Mo 3.643 0.000 -2.575", "Mo -0.001 -2.237 -3.864", "Mo 0.001 2.237 3.864", "Mo 0.001 2.236 -3.865", "Mo -0.001 -2.236 3.865"]}, "run_times": ["r²SCAN relaxation of the perfect crystal, in the DFT code (1 atoms): 13 s on 8 vCPUs (AMD EPYC).", "r²SCAN single points of the perfect crystal, in the DFT code, in which at least one calculation stopped for want of memory (17 atoms): 650 s on 8 vCPUs (AMD EPYC).", "r²SCAN relaxations and single points along a slip, in the DFT code, 2 runs (17 atoms): 301 to 2,166 s each on 16 vCPUs (AMD EPYC).", "a search of a guest's sites and forms on the learned potential PET-MAD (102 atoms): 63 s on 16 vCPUs (AMD EPYC).", "r²SCAN runs of the wide cell without a guest, in the DFT code, 2 runs (102 atoms): 160 to 820 s each on 16 vCPUs (AMD EPYC, Intel Xeon).", "r²SCAN relaxation and single point of a guest at one site, in the DFT code, 5 runs (102 atoms): 2,635 to 5,696 s each on 16 vCPUs (AMD EPYC 9755, Intel Xeon, Intel Xeon Platinum 8488C).", "PBEsol search for the perfect crystal's volume, in the DFT code (1 atoms): 5 s on 8 vCPUs (AMD EPYC).", "PBEsol single points on r²SCAN's structures, in the DFT code, 3 runs (102 atoms): 590 to 969 s each on 16 vCPUs (AMD EPYC 9755, Intel Xeon 6975P-C).", "RPBE search for the perfect crystal's volume, in the DFT code (1 atoms): 6 s on 8 vCPUs (AMD EPYC).", "RPBE single points on r²SCAN's structures, in the DFT code, 3 runs (102 atoms): 429 to 1,704 s each on 16 vCPUs (AMD EPYC, Intel Xeon)."]}